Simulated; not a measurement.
{"series": "Solutes and the host's own atoms diffusing along the Σ13 (510)[001] symmetric tilt boundary of Cu (fcc)", "what_changes": "the moving element", "about": "These values are gathered from the members' own records, and the series may have further members that aren't given here. A pair of members is compared in the methods that have both. The methods disagree on it if two put it in opposite orders, each by more than any stated margin, and it's otherwise too close to tell if one is within that margin. Signs are counted likewise. A percentage is null where the mean size is within the margin. Agreement between methods doesn't show that they're right.", "quantities": [{"quantity": "activation energy in the easiest direction, in eV", "methods_and_checks": [{"for": ["H", "C", "N", "O", "Al", "Si", "P", "S", "Cl", "Cu's own atoms", "Zn", "Zr", "Ru", "Ag", "In", "Ta"], "about": "r²SCAN forms and saddles in the DFT code, from a learned potential's search, with the other methods as single points on those structures, scaled to their own lattices. They're at 0 K, with one defect in a small periodic cell. Each activation energy counts from the lowest state in its own cell, so a boundary that binds the mover can have a higher one than the crystal and still carry more. H, B, C, N and O were made to travel only as interstitials. This sort missed its lab check, of activation energies in metals. Differences between guests in one metal were off by 0.41 eV, or 148% of their measured size. Differences between metals' self-diffusion were off by 0.50 eV, or 54% of their measured size. Most guests' measurements are of the triple product, which includes segregation, and were compared with the route's top over the guest in the perfect crystal. The median of three of our higher-energy boundaries stood for a polycrystal. Each was taken in its easiest direction, though a real polycrystal needs the harder ones too."}, {"for": ["Mn", "Co"], "about": "r²SCAN forms and saddles in the DFT code, from a learned potential's search, with the other methods as single points on those structures, scaled to their own lattices. They're at 0 K, with one defect in a small periodic cell. Each activation energy counts from the lowest state in its own cell, so a boundary that binds the mover can have a higher one than the crystal and still carry more. H, B, C, N and O were made to travel only as interstitials. This sort missed its lab check, of activation energies in metals. Differences between guests in one metal were off by 0.41 eV, or 148% of their measured size. Differences between metals' self-diffusion were off by 0.50 eV, or 54% of their measured size. Most guests' measurements are of the triple product, which includes segregation, and were compared with the route's top over the guest in the perfect crystal. The median of three of our higher-energy boundaries stood for a polycrystal. Each was taken in its easiest direction, though a real polycrystal needs the harder ones too."}], "members": [{"member": "H", "r²SCAN": 0.15, "PBEsol": 0.17, "RPBE": 0.14}, {"member": "C", "r²SCAN": 0.62, "PBEsol": 0.63, "RPBE": 0.53}, {"member": "N", "r²SCAN": 0.52, "PBEsol": 0.49, "RPBE": 0.43}, {"member": "O", "r²SCAN": 0.38, "PBEsol": 0.33, "RPBE": 0.31}, {"member": "Al", "r²SCAN": 0.73, "PBEsol": 0.79, "RPBE": 0.54}, {"member": "Si", "r²SCAN": 0.52, "PBEsol": 0.5, "RPBE": 0.44}, {"member": "P", "note": "For P as an interstitial, or on a site beside an interstitial Cu atom, at the boundary: in this narrow cell it can travel through its periodic image, by a closed row of displaced atoms or by leaving a part of itself behind, which is no lone defect's route. Such forms, and the hops whose proposed paths do so, were set aside. ", "r²SCAN": 0.55, "PBEsol": 0.51, "RPBE": 0.48}, {"member": "S", "note": "For S as an interstitial, or on a site beside an interstitial Cu atom, at the boundary: in this narrow cell it can travel through its periodic image, by a closed row of displaced atoms or by leaving a part of itself behind, which is no lone defect's route. Such forms, and the hops whose proposed paths do so, were set aside. ", "r²SCAN": 0.72, "PBEsol": 0.62, "RPBE": 0.62}, {"member": "Cl", "r²SCAN": 1.01, "PBEsol": 0.89, "RPBE": 0.93}, {"member": "Mn", "r²SCAN": 1.32, "PBEsol": 1.08, "RPBE": 0.99}, {"member": "Co", "note": "For Co as an interstitial, or on a site beside an interstitial Cu atom, at the boundary: in this narrow cell it can travel through its periodic image, by a closed row of displaced atoms or by leaving a part of itself behind, which is no lone defect's route. Such forms, and the hops whose proposed paths do so, were set aside. ", "r²SCAN": 0.67, "PBEsol": 0.53, "RPBE": 0.47}, {"member": "Cu's own atoms", "r²SCAN": 0.41, "PBEsol": 0.41, "RPBE": 0.36}, {"member": "Zn", "r²SCAN": 0.66, "PBEsol": 0.67, "RPBE": 0.6}, {"member": "Zr", "note": "For Zr in place of Cu, with one Cu vacancy, at the boundary: in this narrow cell it can travel through its periodic image, by a closed row of displaced atoms or by leaving a part of itself behind, which is no lone defect's route. Such forms, and the hops whose proposed paths do so, were set aside. For Zr as an interstitial, or on a site beside an interstitial Cu atom, at the boundary: its highest hop along [001] moves 4 atoms at once, by 8.8 Å in all, in a cell only 9.1 Å wide, so its barrier may depend on that width.", "r²SCAN": 1.57, "PBEsol": 1.62, "RPBE": 1.41}, {"member": "Ru", "r²SCAN": 1.17, "PBEsol": 1.08, "RPBE": 0.77}, {"member": "Ag", "note": "For Ag as an interstitial, or on a site beside an interstitial Cu atom, at the boundary: its highest hop along [001] moves 4 atoms at once, by 8.5 Å in all, in a cell only 9.1 Å wide, so its barrier may depend on that width.", "r²SCAN": 1.28, "PBEsol": 1.36, "RPBE": 1.12}, {"member": "In", "r²SCAN": 1.27, "PBEsol": 1.32, "RPBE": 1.1}, {"member": "Ta", "note": "For Ta as an interstitial, or on a site beside an interstitial Cu atom, at the boundary: its highest hop along [001] moves 4 atoms at once, by 8.8 Å in all, in a cell only 9.1 Å wide, so its barrier may depend on that width.", "r²SCAN": 1.62, "PBEsol": 1.65, "RPBE": 1.37}], "agreement": {"margin": 0.05, "PBEsol against r²SCAN": {"on_each_member's_sign": {"agree": 18, "disagree": 0}, "on_each_pair's_order": {"agree": 134, "disagree": 0, "too_close_to_tell": 19}, "mean_difference": -0.0289, "mean_absolute_difference_as_percent_of_the_mean_size": 7.5, "mean_absolute_difference_in_changes_between_members_as_percent_of_their_mean_size": 18.7}, "RPBE against r²SCAN": {"on_each_member's_sign": {"agree": 18, "disagree": 0}, "on_each_pair's_order": {"agree": 132, "disagree": 2, "too_close_to_tell": 19}, "mean_difference": -0.142, "mean_absolute_difference_as_percent_of_the_mean_size": 16.9, "mean_absolute_difference_in_changes_between_members_as_percent_of_their_mean_size": 22.4}}}, {"quantity": "segregation energy of the lowest state, in eV (negative where it's bound)", "methods_and_checks": [{"for": ["H", "C", "N", "O", "Al", "Si", "P", "S", "Cl", "Zn", "Zr", "Ru", "Ag", "In", "Ta"], "about": "r²SCAN forms and saddles in the DFT code, from a learned potential's search, with the other methods as single points on those structures, scaled to their own lattices. They're at 0 K, with one defect in a small periodic cell. Each activation energy counts from the lowest state in its own cell, so a boundary that binds the mover can have a higher one than the crystal and still carry more. H, B, C, N and O were made to travel only as interstitials. This sort missed its lab check, of activation energies in metals. Differences between guests in one metal were off by 0.41 eV, or 148% of their measured size. Differences between metals' self-diffusion were off by 0.50 eV, or 54% of their measured size. Most guests' measurements are of the triple product, which includes segregation, and were compared with the route's top over the guest in the perfect crystal. The median of three of our higher-energy boundaries stood for a polycrystal. Each was taken in its easiest direction, though a real polycrystal needs the harder ones too."}, {"for": ["Mn", "Co"], "about": "r²SCAN forms and saddles in the DFT code, from a learned potential's search, with the other methods as single points on those structures, scaled to their own lattices. They're at 0 K, with one defect in a small periodic cell. Each activation energy counts from the lowest state in its own cell, so a boundary that binds the mover can have a higher one than the crystal and still carry more. H, B, C, N and O were made to travel only as interstitials. This sort missed its lab check, of activation energies in metals. Differences between guests in one metal were off by 0.41 eV, or 148% of their measured size. Differences between metals' self-diffusion were off by 0.50 eV, or 54% of their measured size. Most guests' measurements are of the triple product, which includes segregation, and were compared with the route's top over the guest in the perfect crystal. The median of three of our higher-energy boundaries stood for a polycrystal. Each was taken in its easiest direction, though a real polycrystal needs the harder ones too."}], "members": [{"member": "H", "r²SCAN": -0.29, "PBEsol": -0.28, "RPBE": -0.23}, {"member": "C", "r²SCAN": -1.01, "PBEsol": -0.99, "RPBE": -0.75}, {"member": "N", "r²SCAN": -1.08, "PBEsol": -1.03, "RPBE": -0.84}, {"member": "O", "r²SCAN": -1.34, "PBEsol": -1.32, "RPBE": -1.13}, {"member": "Al", "r²SCAN": -0.18, "PBEsol": -0.25, "RPBE": -0.09}, {"member": "Si", "r²SCAN": -0.34, "PBEsol": -0.33, "RPBE": -0.31}, {"member": "P", "note": "For P as an interstitial, or on a site beside an interstitial Cu atom, at the boundary: in this narrow cell it can travel through its periodic image, by a closed row of displaced atoms or by leaving a part of itself behind, which is no lone defect's route. Such forms, and the hops whose proposed paths do so, were set aside. ", "r²SCAN": -0.81, "PBEsol": -0.74, "RPBE": -0.73}, {"member": "S", "note": "For S as an interstitial, or on a site beside an interstitial Cu atom, at the boundary: in this narrow cell it can travel through its periodic image, by a closed row of displaced atoms or by leaving a part of itself behind, which is no lone defect's route. Such forms, and the hops whose proposed paths do so, were set aside. ", "r²SCAN": -1.2, "PBEsol": -1.06, "RPBE": -1.02}, {"member": "Cl", "r²SCAN": -1.7, "PBEsol": -1.44, "RPBE": -1.47}, {"member": "Mn", "r²SCAN": -0.6, "PBEsol": -0.41, "RPBE": -0.39}, {"member": "Co", "note": "For Co as an interstitial, or on a site beside an interstitial Cu atom, at the boundary: in this narrow cell it can travel through its periodic image, by a closed row of displaced atoms or by leaving a part of itself behind, which is no lone defect's route. Such forms, and the hops whose proposed paths do so, were set aside. ", "r²SCAN": -0.12, "PBEsol": 0.0, "RPBE": -0.01}, {"member": "Zn", "r²SCAN": -0.21, "PBEsol": -0.23, "RPBE": -0.2}, {"member": "Zr", "note": "For Zr in place of Cu, with one Cu vacancy, at the boundary: in this narrow cell it can travel through its periodic image, by a closed row of displaced atoms or by leaving a part of itself behind, which is no lone defect's route. Such forms, and the hops whose proposed paths do so, were set aside. For Zr as an interstitial, or on a site beside an interstitial Cu atom, at the boundary: its highest hop along [001] moves 4 atoms at once, by 8.8 Å in all, in a cell only 9.1 Å wide, so its barrier may depend on that width.", "r²SCAN": -1.86, "PBEsol": -1.83, "RPBE": -1.49}, {"member": "Ru", "r²SCAN": -0.27, "PBEsol": -0.18, "RPBE": -0.01}, {"member": "Ag", "note": "For Ag as an interstitial, or on a site beside an interstitial Cu atom, at the boundary: its highest hop along [001] moves 4 atoms at once, by 8.5 Å in all, in a cell only 9.1 Å wide, so its barrier may depend on that width.", "r²SCAN": -0.89, "PBEsol": -0.86, "RPBE": -0.75}, {"member": "In", "r²SCAN": -1.2, "PBEsol": -1.22, "RPBE": -1.02}, {"member": "Ta", "note": "For Ta as an interstitial, or on a site beside an interstitial Cu atom, at the boundary: its highest hop along [001] moves 4 atoms at once, by 8.8 Å in all, in a cell only 9.1 Å wide, so its barrier may depend on that width.", "r²SCAN": -1.1, "PBEsol": -1.09, "RPBE": -0.78}], "agreement": {"margin": 0.05, "PBEsol against r²SCAN": {"on_each_member's_sign": {"agree": 16, "disagree": 0, "too_close_to_tell": 1}, "on_each_pair's_order": {"agree": 124, "disagree": 1, "too_close_to_tell": 11}, "mean_difference": 0.0553, "mean_absolute_difference_as_percent_of_the_mean_size": 8.2, "mean_absolute_difference_in_changes_between_members_as_percent_of_their_mean_size": 14.4}, "RPBE against r²SCAN": {"on_each_member's_sign": {"agree": 15, "disagree": 0, "too_close_to_tell": 2}, "on_each_pair's_order": {"agree": 120, "disagree": 2, "too_close_to_tell": 14}, "mean_difference": 0.175, "mean_absolute_difference_as_percent_of_the_mean_size": 21.0, "mean_absolute_difference_in_changes_between_members_as_percent_of_their_mean_size": 18.9}}}, {"quantity": "activation energy in the easiest direction less the perfect crystal's, in eV", "methods_and_checks": [{"for": ["H", "C", "N", "O", "Al", "Si", "P", "S", "Cl", "Cu's own atoms", "Zn", "Zr", "Ru", "Ag", "In", "Ta"], "about": "r²SCAN forms and saddles in the DFT code, from a learned potential's search, with the other methods as single points on those structures, scaled to their own lattices. They're at 0 K, with one defect in a small periodic cell. Each activation energy counts from the lowest state in its own cell, so a boundary that binds the mover can have a higher one than the crystal and still carry more. H, B, C, N and O were made to travel only as interstitials. This sort missed its lab check, of activation energies in metals. Differences between guests in one metal were off by 0.41 eV, or 148% of their measured size. Differences between metals' self-diffusion were off by 0.50 eV, or 54% of their measured size. Most guests' measurements are of the triple product, which includes segregation, and were compared with the route's top over the guest in the perfect crystal. The median of three of our higher-energy boundaries stood for a polycrystal. Each was taken in its easiest direction, though a real polycrystal needs the harder ones too."}, {"for": ["Mn", "Co"], "about": "r²SCAN forms and saddles in the DFT code, from a learned potential's search, with the other methods as single points on those structures, scaled to their own lattices. They're at 0 K, with one defect in a small periodic cell. Each activation energy counts from the lowest state in its own cell, so a boundary that binds the mover can have a higher one than the crystal and still carry more. H, B, C, N and O were made to travel only as interstitials. This sort missed its lab check, of activation energies in metals. Differences between guests in one metal were off by 0.41 eV, or 148% of their measured size. Differences between metals' self-diffusion were off by 0.50 eV, or 54% of their measured size. Most guests' measurements are of the triple product, which includes segregation, and were compared with the route's top over the guest in the perfect crystal. The median of three of our higher-energy boundaries stood for a polycrystal. Each was taken in its easiest direction, though a real polycrystal needs the harder ones too."}], "members": [{"member": "H", "r²SCAN": -0.21, "PBEsol": -0.23, "RPBE": -0.17}, {"member": "C", "r²SCAN": -0.54, "PBEsol": -0.56, "RPBE": -0.53}, {"member": "N", "r²SCAN": -0.56, "PBEsol": -0.59, "RPBE": -0.43}, {"member": "O", "r²SCAN": -0.21, "PBEsol": -0.24, "RPBE": -0.16}, {"member": "Al", "r²SCAN": -1.15, "PBEsol": -1.19, "RPBE": -1.09}, {"member": "Si", "r²SCAN": -1.29, "PBEsol": -1.36, "RPBE": -1.12}, {"member": "P", "note": "For P as an interstitial, or on a site beside an interstitial Cu atom, at the boundary: in this narrow cell it can travel through its periodic image, by a closed row of displaced atoms or by leaving a part of itself behind, which is no lone defect's route. Such forms, and the hops whose proposed paths do so, were set aside. ", "r²SCAN": -0.95, "PBEsol": -1.13, "RPBE": -0.81}, {"member": "S", "note": "For S as an interstitial, or on a site beside an interstitial Cu atom, at the boundary: in this narrow cell it can travel through its periodic image, by a closed row of displaced atoms or by leaving a part of itself behind, which is no lone defect's route. Such forms, and the hops whose proposed paths do so, were set aside. ", "r²SCAN": -0.76, "PBEsol": -1.0, "RPBE": -0.67}, {"member": "Cl", "r²SCAN": -0.43, "PBEsol": -0.7, "RPBE": -0.31}, {"member": "Mn", "r²SCAN": -0.57, "PBEsol": -0.95, "RPBE": -0.65}, {"member": "Co", "note": "For Co as an interstitial, or on a site beside an interstitial Cu atom, at the boundary: in this narrow cell it can travel through its periodic image, by a closed row of displaced atoms or by leaving a part of itself behind, which is no lone defect's route. Such forms, and the hops whose proposed paths do so, were set aside. ", "r²SCAN": -1.32, "PBEsol": -1.83, "RPBE": -1.38}, {"member": "Cu's own atoms", "r²SCAN": -1.55, "PBEsol": -1.66, "RPBE": -1.33}, {"member": "Zn", "r²SCAN": -1.25, "PBEsol": -1.34, "RPBE": -1.04}, {"member": "Zr", "note": "For Zr in place of Cu, with one Cu vacancy, at the boundary: in this narrow cell it can travel through its periodic image, by a closed row of displaced atoms or by leaving a part of itself behind, which is no lone defect's route. Such forms, and the hops whose proposed paths do so, were set aside. For Zr as an interstitial, or on a site beside an interstitial Cu atom, at the boundary: its highest hop along [001] moves 4 atoms at once, by 8.8 Å in all, in a cell only 9.1 Å wide, so its barrier may depend on that width.", "r²SCAN": 0.02, "PBEsol": -0.05, "RPBE": 0.03}, {"member": "Ru", "r²SCAN": -1.23, "PBEsol": -1.48, "RPBE": -1.43}, {"member": "Ag", "note": "For Ag as an interstitial, or on a site beside an interstitial Cu atom, at the boundary: its highest hop along [001] moves 4 atoms at once, by 8.5 Å in all, in a cell only 9.1 Å wide, so its barrier may depend on that width.", "r²SCAN": -0.52, "PBEsol": -0.56, "RPBE": -0.43}, {"member": "In", "r²SCAN": -0.42, "PBEsol": -0.47, "RPBE": -0.36}, {"member": "Ta", "note": "For Ta as an interstitial, or on a site beside an interstitial Cu atom, at the boundary: its highest hop along [001] moves 4 atoms at once, by 8.8 Å in all, in a cell only 9.1 Å wide, so its barrier may depend on that width.", "r²SCAN": -0.27, "PBEsol": -0.32, "RPBE": -0.39}], "agreement": {"margin": 0.05, "PBEsol against r²SCAN": {"on_each_member's_sign": {"agree": 17, "disagree": 0, "too_close_to_tell": 1}, "on_each_pair's_order": {"agree": 136, "disagree": 5, "too_close_to_tell": 12}, "mean_difference": -0.136, "mean_absolute_difference_as_percent_of_the_mean_size": 18.5, "mean_absolute_difference_in_changes_between_members_as_percent_of_their_mean_size": 27.0}, "RPBE against r²SCAN": {"on_each_member's_sign": {"agree": 17, "disagree": 0, "too_close_to_tell": 1}, "on_each_pair's_order": {"agree": 131, "disagree": 3, "too_close_to_tell": 19}, "mean_difference": 0.0522, "mean_absolute_difference_as_percent_of_the_mean_size": 14.0, "mean_absolute_difference_in_changes_between_members_as_percent_of_their_mean_size": 23.7}}}, {"quantity": "activation energy of that mover's dilute flux in the easiest direction less the perfect crystal's, in eV (with the segregation energy counted)", "methods_and_checks": [{"for": ["H", "C", "N", "O", "Al", "Si", "P", "S", "Cl", "Zn", "Zr", "Ru", "Ag", "In", "Ta"], "about": "r²SCAN forms and saddles in the DFT code, from a learned potential's search, with the other methods as single points on those structures, scaled to their own lattices. They're at 0 K, with one defect in a small periodic cell. Each activation energy counts from the lowest state in its own cell, so a boundary that binds the mover can have a higher one than the crystal and still carry more. H, B, C, N and O were made to travel only as interstitials. This sort missed its lab check, of activation energies in metals. Differences between guests in one metal were off by 0.41 eV, or 148% of their measured size. Differences between metals' self-diffusion were off by 0.50 eV, or 54% of their measured size. Most guests' measurements are of the triple product, which includes segregation, and were compared with the route's top over the guest in the perfect crystal. The median of three of our higher-energy boundaries stood for a polycrystal. Each was taken in its easiest direction, though a real polycrystal needs the harder ones too."}, {"for": ["Mn", "Co"], "about": "r²SCAN forms and saddles in the DFT code, from a learned potential's search, with the other methods as single points on those structures, scaled to their own lattices. They're at 0 K, with one defect in a small periodic cell. Each activation energy counts from the lowest state in its own cell, so a boundary that binds the mover can have a higher one than the crystal and still carry more. H, B, C, N and O were made to travel only as interstitials. This sort missed its lab check, of activation energies in metals. Differences between guests in one metal were off by 0.41 eV, or 148% of their measured size. Differences between metals' self-diffusion were off by 0.50 eV, or 54% of their measured size. Most guests' measurements are of the triple product, which includes segregation, and were compared with the route's top over the guest in the perfect crystal. The median of three of our higher-energy boundaries stood for a polycrystal. Each was taken in its easiest direction, though a real polycrystal needs the harder ones too."}], "members": [{"member": "H", "r²SCAN": -0.5, "PBEsol": -0.5, "RPBE": -0.4}, {"member": "C", "r²SCAN": -1.55, "PBEsol": -1.55, "RPBE": -1.28}, {"member": "N", "r²SCAN": -1.64, "PBEsol": -1.62, "RPBE": -1.27}, {"member": "O", "r²SCAN": -1.56, "PBEsol": -1.56, "RPBE": -1.29}, {"member": "Al", "r²SCAN": -1.33, "PBEsol": -1.45, "RPBE": -1.18}, {"member": "Si", "r²SCAN": -1.63, "PBEsol": -1.7, "RPBE": -1.43}, {"member": "P", "note": "For P as an interstitial, or on a site beside an interstitial Cu atom, at the boundary: in this narrow cell it can travel through its periodic image, by a closed row of displaced atoms or by leaving a part of itself behind, which is no lone defect's route. Such forms, and the hops whose proposed paths do so, were set aside. ", "r²SCAN": -1.77, "PBEsol": -1.87, "RPBE": -1.54}, {"member": "S", "note": "For S as an interstitial, or on a site beside an interstitial Cu atom, at the boundary: in this narrow cell it can travel through its periodic image, by a closed row of displaced atoms or by leaving a part of itself behind, which is no lone defect's route. Such forms, and the hops whose proposed paths do so, were set aside. ", "r²SCAN": -1.96, "PBEsol": -2.05, "RPBE": -1.68}, {"member": "Cl", "r²SCAN": -2.13, "PBEsol": -2.15, "RPBE": -1.78}, {"member": "Mn", "r²SCAN": -1.18, "PBEsol": -1.36, "RPBE": -1.04}, {"member": "Co", "note": "For Co as an interstitial, or on a site beside an interstitial Cu atom, at the boundary: in this narrow cell it can travel through its periodic image, by a closed row of displaced atoms or by leaving a part of itself behind, which is no lone defect's route. Such forms, and the hops whose proposed paths do so, were set aside. ", "r²SCAN": -1.44, "PBEsol": -1.82, "RPBE": -1.38}, {"member": "Zn", "r²SCAN": -1.46, "PBEsol": -1.57, "RPBE": -1.24}, {"member": "Zr", "note": "For Zr in place of Cu, with one Cu vacancy, at the boundary: in this narrow cell it can travel through its periodic image, by a closed row of displaced atoms or by leaving a part of itself behind, which is no lone defect's route. Such forms, and the hops whose proposed paths do so, were set aside. For Zr as an interstitial, or on a site beside an interstitial Cu atom, at the boundary: its highest hop along [001] moves 4 atoms at once, by 8.8 Å in all, in a cell only 9.1 Å wide, so its barrier may depend on that width.", "r²SCAN": -1.84, "PBEsol": -1.88, "RPBE": -1.46}, {"member": "Ru", "r²SCAN": -1.5, "PBEsol": -1.66, "RPBE": -1.44}, {"member": "Ag", "note": "For Ag as an interstitial, or on a site beside an interstitial Cu atom, at the boundary: its highest hop along [001] moves 4 atoms at once, by 8.5 Å in all, in a cell only 9.1 Å wide, so its barrier may depend on that width.", "r²SCAN": -1.41, "PBEsol": -1.42, "RPBE": -1.18}, {"member": "In", "r²SCAN": -1.62, "PBEsol": -1.69, "RPBE": -1.38}, {"member": "Ta", "note": "For Ta as an interstitial, or on a site beside an interstitial Cu atom, at the boundary: its highest hop along [001] moves 4 atoms at once, by 8.8 Å in all, in a cell only 9.1 Å wide, so its barrier may depend on that width.", "r²SCAN": -1.36, "PBEsol": -1.41, "RPBE": -1.17}], "agreement": {"margin": 0.05, "PBEsol against r²SCAN": {"on_each_member's_sign": {"agree": 17, "disagree": 0}, "on_each_pair's_order": {"agree": 108, "disagree": 7, "too_close_to_tell": 21}, "mean_difference": -0.0812, "mean_absolute_difference_as_percent_of_the_mean_size": 5.5, "mean_absolute_difference_in_changes_between_members_as_percent_of_their_mean_size": 26.6}, "RPBE against r²SCAN": {"on_each_member's_sign": {"agree": 17, "disagree": 0}, "on_each_pair's_order": {"agree": 107, "disagree": 7, "too_close_to_tell": 22}, "mean_difference": 0.22, "mean_absolute_difference_as_percent_of_the_mean_size": 14.5, "mean_absolute_difference_in_changes_between_members_as_percent_of_their_mean_size": 30.4}}}]}